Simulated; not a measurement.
{"material": "amorphous Si₇₄La₁₆Ta₁₀ oxynitride with 35% N", "family": "silicate, aluminate and oxynitride glasses", "design": {"Al": 0, "Mg": 0, "Sr": 0, "La": 16, "Y": 0, "Sc": 0, "Ta": 10, "Ti": 0, "nitrogen": 35}, "nominal_atomic_percent": {"Si": 27.65, "La": 5.98, "Ta": 3.74, "O": 40.72, "N": 21.92}, "method": "One small cell of this glass, which a learned potential quenched from the melt. r²SCAN in the DFT code relaxed the atoms without spin, in a cell whose volume the potential had set, and HSE06 was run on the result. A gap lies between a cell's highest filled and lowest empty levels at Γ, so tail and defect states count. The formation energy is from the elements' crystals and O₂ and N₂ molecules, with no correction. The quench is many orders of magnitude faster than any real melt's, and the glass has no hydrogen or pores, so a deposited film may be denser or lighter. This composition may crystallise, unmix or lose nitrogen when it is really melted.", "check_against_measurements": "None of these values has been checked against measurements.", "atoms_in_the_cell": {"La": 5, "N": 18, "O": 32, "Si": 22, "Ta": 3}, "shows_crystalline_order": false, "formation_energy_ev_per_atom": -2.283, "r2scan_gap_ev": 3.044, "hse06_gap_ev": 3.992, "relaxation": {"converged": true, "steps": 10, "energy_change_ev": -0.234, "largest_force_left_ev_per_angstrom": 0.033}, "structure_from_the_learned_potential": {"cubic_cell_side_angstrom": 10.321, "positions_angstrom": {"La": [[3.78, 1.278, 5.169], [7.404, 6.643, 8.128], [9.983, 8.85, 5.043], [3.632, 8.098, 7.474], [1.948, 2.697, 1.592]], "N": [[4.879, 6.886, 2.395], [0.216, 2.754, 3.574], [10.222, 2.547, 7.824], [6.986, 6.8, 0.277], [1.677, 7.321, 6.215], [4.516, 3.499, 5.847], [9.642, 6.394, 0.319], [7.803, 9.577, 5.825], [10.249, 10.312, 3.084], [3.989, 5.639, 7.81], [2.156, 7.215, 3.379], [0.588, 5.041, 2.35], [6.244, 4.859, 3.727], [1.064, 0.849, 5.584], [5.313, 2.892, 8.784], [3.918, 6.032, 4.958], [0.722, 5.517, 8.45], [1.02, 7.996, 8.839]], "O": [[9.786, 10.106, 7.328], [7.748, 1.06, 8.04], [7.835, 3.173, 6.571], [2.387, 1.315, 3.353], [6.546, 2.256, 0.881], [3.947, 9.57, 1.937], [7.753, 8.788, 8.495], [3.429, 9.196, 5.083], [8.745, 8.9, 1.246], [0.304, 3.819, 0.015], [8.992, 1.337, 0.961], [3.947, 2.574, 0.634], [5.997, 1.799, 4.512], [5.186, 0.339, 10.129], [8.51, 3.961, 1.454], [7.545, 7.123, 4.877], [9.414, 7.102, 6.871], [4.696, 5.338, 0.201], [2.305, 3.38, 8.89], [0.568, 10.127, 0.353], [8.31, 6.647, 2.568], [5.747, 7.97, 6.644], [8.188, 3.211, 9.364], [1.637, 0.407, 8.21], [8.897, 4.87, 4.312], [2.033, 6.397, 0.618], [6.24, 5.24, 6.431], [1.212, 5.045, 4.894], [5.753, 8.879, 4.095], [4.722, 7.989, 10.209], [2.914, 9.505, 9.797], [3.265, 4.844, 2.611]], "Si": [[6.666, 8.449, 5.373], [8.131, 9.915, 7.441], [0.815, 6.623, 9.844], [0.541, 1.034, 7.152], [5.396, 6.723, 0.744], [0.752, 3.814, 8.705], [7.673, 5.864, 3.834], [9.801, 4.846, 1.063], [2.03, 5.97, 2.216], [0.578, 6.91, 7.42], [4.649, 5.522, 3.402], [2.193, 6.375, 4.919], [0.091, 4.347, 3.891], [9.67, 10.24, 1.493], [0.775, 1.242, 3.95], [1.357, 9.608, 9.377], [8.067, 2.629, 0.592], [4.254, 9.479, 0.342], [8.345, 7.312, 1.073], [4.591, 5.139, 6.324], [8.449, 2.511, 7.91], [5.285, 1.976, 10.212]], "Ta": [[4.06, 4.204, 9.123], [6.383, 3.436, 5.283], [3.989, 8.408, 3.429]]}}, "structure_relaxed_by_dft": {"cubic_cell_side_angstrom": 10.321, "positions_angstrom": {"La": [[3.885, 1.295, 5.129], [7.42, 6.632, 8.105], [9.948, 8.869, 5.012], [3.628, 8.085, 7.445], [1.929, 2.726, 1.629]], "N": [[4.881, 6.9, 2.384], [0.252, 2.762, 3.614], [10.212, 2.507, 7.84], [7.014, 6.822, 0.279], [1.694, 7.315, 6.225], [4.589, 3.522, 5.753], [9.647, 6.388, 0.313], [7.795, 9.57, 5.825], [10.318, 0.021, 3.048], [3.975, 5.615, 7.776], [2.147, 7.214, 3.38], [0.568, 5.034, 2.361], [6.245, 4.862, 3.68], [1.036, 0.799, 5.579], [5.238, 2.895, 8.808], [3.936, 6.063, 4.935], [0.724, 5.491, 8.441], [1.007, 7.965, 8.832]], "O": [[9.774, 10.075, 7.359], [7.726, 1.054, 8.023], [7.839, 3.221, 6.614], [2.422, 1.331, 3.385], [6.534, 2.267, 0.892], [3.899, 9.546, 1.953], [7.732, 8.788, 8.514], [3.415, 9.18, 5.086], [8.776, 8.901, 1.276], [0.265, 3.823, 0.016], [8.965, 1.336, 0.969], [3.945, 2.606, 0.705], [6.092, 1.8, 4.553], [5.143, 0.364, 10.159], [8.496, 3.952, 1.467], [7.513, 7.132, 4.84], [9.423, 7.09, 6.863], [4.754, 5.365, 0.193], [2.281, 3.332, 8.933], [0.53, 10.145, 0.296], [8.363, 6.652, 2.568], [5.731, 8.01, 6.638], [8.164, 3.203, 9.369], [1.661, 0.361, 8.169], [8.864, 4.866, 4.335], [2.035, 6.348, 0.609], [6.275, 5.287, 6.414], [1.186, 5.067, 4.91], [5.732, 8.878, 4.086], [4.755, 8.015, 10.216], [2.886, 9.486, 9.822], [3.262, 4.843, 2.606]], "Si": [[6.652, 8.453, 5.358], [8.12, 9.899, 7.449], [0.816, 6.587, 9.829], [0.528, 0.995, 7.144], [5.43, 6.746, 0.745], [0.742, 3.778, 8.721], [7.666, 5.876, 3.806], [9.778, 4.845, 1.064], [2.02, 5.965, 2.224], [0.581, 6.89, 7.409], [4.667, 5.527, 3.377], [2.187, 6.374, 4.918], [0.074, 4.349, 3.914], [9.683, 10.255, 1.492], [0.803, 1.242, 3.966], [1.344, 9.588, 9.353], [8.057, 2.627, 0.593], [4.235, 9.474, 0.356], [8.367, 7.327, 1.071], [4.652, 5.152, 6.305], [8.431, 2.501, 7.918], [5.248, 2.005, 10.257]], "Ta": [[4.028, 4.234, 9.156], [6.447, 3.455, 5.24], [3.973, 8.399, 3.452]]}}, "run_times": ["a learned potential's quench at 7 K/ps in LAMMPS, 4 melts to a run, 4 runs (399 to 404 atoms): 3,889 to 4,733 s each on 4 vCPUs (AMD EPYC).", "a learned potential's quench of 6 small cells in LAMMPS (83 atoms): 269 s on 4 vCPUs (AMD EPYC).", "r²SCAN relaxation, 6 runs (78 to 83 atoms): 41 to 240 s each on 16 vCPUs (Intel Xeon).", "r²SCAN single point, 6 runs (78 to 83 atoms): 10 to 16 s each on 16 vCPUs (Intel Xeon).", "HSE06 single point, 6 runs (78 to 83 atoms): 21 to 34 s each on 16 vCPUs (Intel Xeon)."]}